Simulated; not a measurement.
{"material": "P4₂/mnm IrO₂(100) on Cm AlGa₃N₄(010) [wurtzite (11-20)]", "family": "metals on semiconductors and insulators", "design": {"substrate": "AlGa3N4", "film": "IrO2", "fit": 1}, "method": "One abrupt interface between two stoichiometric slabs in vacuum, at 0 K, with the film strained to the substrate. Indices are on the axes of each space group's standard setting. Each crystal was relaxed beforehand in r²SCAN+rVV10 in VASP. The learned potential PET-MAD ranked its faces and endings, and with D3 chose the arrangement, and but for magnetic metals and some other magnets set the film's thinning and inner displacements and each slab's far face, which DFT holds as they are. r²SCAN+rVV10 in our DFT code (PAW, 480 eV, dipole correction) relaxed up to 6 Å on each side of the interface, and the same atoms of each slab alone, for up to three pairs of endings. The values are those of the pair with the highest work of separation less the cost of its two cuts, which is the potential's less what the bare slabs gain in DFT. Band edges are those of the unstrained bulk crystals in HSE06, plus any spin–orbit shift from r²SCAN in VASP, lined up by the atoms' potentials in each slab's middle, and followed to the interface along any field there.", "check_against_measurements": {"summary": "The barriers were compared with published measurements on 249 pairs, whatever face was measured and with a pair's two barriers related by its measured gap, and were 0.45 eV off for electrons and 0.53 for holes (root mean square), with the largest misses on wide gaps. Their differences between two substrates under one metal beat predicting none, though for electrons only narrowly without the gaps of over 5 eV, but those between two metals on one substrate didn't: they were 0.44 eV off against 0.38, though 70% of those measured at 0.2 eV or more had the right sign. The works were compared with those of 62 pairs, mostly from liquid drops on ceramics or glass and then raised by 28% (the median by which the solid metals' calculated surface energies exceed their liquids' measured surface tensions), and were 0.76 J/m² too high on average, most of all on nitrides, SiC and diamond, and their differences were worse than predicting none (1.04 against 0.54 J/m²). The dipole is unchecked. Where two metals' barriers were calculated to differ by 0.65 eV or more, the measured difference was typically a third of that, so a ranking of metals is the calculation's, and may not hold in real contacts. The 25 electron barriers that were calculated at 0.6 eV or less, with 1.5 eV or more for holes, were 0.5 eV too low on average. About a fifth of the library was added after this comparison: most of its magnets, ordered alloys and semimetals, every crystal of over 24 atoms, and those with Pr, Nd or a noble gas. Eleven electron barriers with those metals, seven of them Cr's, were then 0.77 eV off, or 0.43 without Cr on BN, which was 2.2 eV too low. Three more were stopped unfinished.", "properties": {"electron barrier": {"bar": "missed, with an error in a change of substrate of 0.63 eV, against a bar of 0.40 and 1.31 for predicting no change", "least_change_taken_as_resolved": "0.65 eV"}, "hole barrier": {"bar": "missed, with an error in a change of substrate of 0.80 eV, against a bar of 0.40 and 1.71 for predicting no change", "least_change_taken_as_resolved": "0.8 eV"}}, "failed": {"a barrier's change between two metals on one substrate": "an error of 0.44 eV, against a bar of 0.40 and 0.38 for predicting no change", "work of separation": "an error in a change of 1.04 J/m², against a bar of 0.45 and 0.54 for predicting no change"}}, "known_limit": "Against measurements of liquid metals on crystals with a gap, this method's works of separation did worse than predicting no change. They are those of ideal, clean faces, and can be many times the measured ones, above all on diamond, SiC and nitrides. Our DFT code often warns that a k-mesh, which is shifted off Γ, lacks the crystal's symmetry. For 107 bulk crystals with that warning, the HSE06 gaps were within 0.1 eV of VASP's. Its effect on the slabs is untested.", "warnings": ["AlGa₃N₄ is a small ordered cell, which stands for a crystal whose mixed atoms are usually disordered. Its gap and band edges may differ from a random one's by a few tenths of an eV.", "Nothing tests whether the two crystals would react, or whether this interface could be grown. Other faces, endings or oxygen contents can give very different values."], "substrate": {"formula": "AlGa3N4", "space_group": "Cm", "lattice_lengths_A": [11.642, 3.161, 5.475], "face": "(010)", "cells_in_the_ending": 1, "outer_planes_before_relaxing": "AlGa₃N₄, AlGa₃N₄ at 1.6 Å", "hse06_gap_eV": 3.73, "r2scan_rvv10_gap_without_spin_orbit_coupling_eV": 2.87, "spin_orbit_coupling_included": true, "bare_ionisation_energy_eV": 6.68, "bare_electron_affinity_eV": 2.95}, "film": {"formula": "IrO2", "space_group": "P4_2/mnm", "lattice_lengths_A": [4.47, 4.47, 3.159], "face": "(100)", "cells_in_the_ending": 1, "outer_planes_before_relaxing": "O, Ir at 0.9 Å, O at 1.7 Å, O at 2.2 Å", "note": "The lattice lengths are the unstrained crystal's, and the bare levels the strained film's.", "bare_work_function_eV": 6.31}, "fit": "8 cells of IrO₂(100) on 2 of AlGa₃N₄(010), with [011] along [001], in 112.5 Å² and 336 atoms; the film is strained by +4.3% and −4.5% in the plane and +0.7% along its normal", "values": {"electron_barrier_eV": 1.96, "hole_barrier_eV": 1.77, "work_of_separation_J_per_m2": 2.42, "shortest_distance_across_A": 1.49, "interface_dipole_eV": 1.4}, "standard_errors": {}, "definitions": {"electron_barrier_eV": "The substrate's conduction edge less the Fermi level.", "hole_barrier_eV": "The Fermi level less the substrate's valence edge.", "work_of_separation_J_per_m2": "The energy to part the interface into two relaxed slabs, with the film still strained.", "shortest_distance_across_A": "The shortest distance between an atom of the substrate and one of the film.", "interface_dipole_eV": "How far joining raises the film's levels against the substrate's, from where a common vacuum level puts them."}, "search": ["the learned potential PET-MAD, with D3's dispersion, relaxed 32 placings, and has a work of separation of 2.18 J/m² for this one", "AlGa₃N₄ ends, before relaxing and in one cell of its face, in AlGa₃N₄, AlGa₃N₄ at 1.6 Å", "IrO₂ ends, before relaxing and in one cell of its face, in O, Ir at 0.9 Å, O at 1.7 Å, O at 2.2 Å", "AlGa₃N₄'s indices are on its ordered cell's axes, and its (010) is the (11-20) face of its parent wurtzite"], "other_endings": [], "bonding": "shortest distance across 1.49 Å (O–N, the film's atom first); contacts within 1.17 times their covalent radii and 0.7 Å of both atoms' shortest: O–N 1.8 per nm² at 1.49–1.52 Å, O–Al 1.8 per nm² at 1.72–1.88 Å, O–Ga 3.6 per nm² at 1.82–1.96 Å, Ir–N 4.4 per nm² at 2.07–2.32 Å, Ir–Ga 2.7 per nm² at 2.38–2.47 Å", "structure": {"cell_A": [[5.475, 0.0, 0.0], [0.002, 20.548, 0.0], [0.0, 0.0, 44.8]], "symbols": "Ga Ga Ga Al N N N N Ga Ga Ga Al N N N N Ga Ga Ga Al N N N N Ga Ga Ga Al N N N N Ga Ga Ga Al N N N N Ga Ga Ga Al N N N N Ga Ga Ga Al N N N N Ga Ga Ga Al N N N N Ga Ga Ga Al N N N N Ga Ga Ga Al N N N N Ga Ga Ga Al N N N N Ga Ga Ga Al N N N N Ga Ga Ga Al N N N N Ga Ga Ga Al N N N N Ga Ga Ga Al N N N N Ga Ga Ga Al N N N N Ga Ga Ga Al N N N N Ga Ga Ga Al N N N N Ga Ga Ga Al N N N N Ga Ga Ga Al N N N N Ga Ga Ga Al N N N N Ga Ga Ga Al N N N N Ga Ga Ga Al N N N N Ga Ga Ga Al N N N N O Ir O O Ir O O Ir O O Ir O O Ir O O Ir O O Ir O O Ir O O Ir O O Ir O O Ir O O Ir O O Ir O O Ir O O Ir O O Ir O O Ir O O Ir O O Ir O O Ir O O Ir O O Ir O O Ir O O Ir O O Ir O O Ir O O Ir O O Ir O O Ir O O Ir O O Ir O O Ir O O Ir O O Ir O O Ir O O Ir O O Ir O O Ir O O Ir O O Ir O O Ir O O Ir O O Ir O O Ir O O Ir O O Ir O O Ir O O Ir O", "substrate_atoms": 192, "positions_from_the_learned_potential_A": [[2.54, 5.03, 6.78], [1.08, 2.45, 6.79], [2.56, 20.45, 6.78], [1.09, 7.61, 6.81], [2.76, 3.22, 6.63], [0.88, 0.65, 6.53], [2.71, 8.36, 6.58], [0.9, 5.85, 6.57], [5.45, 10.28, 8.1], [3.67, 7.72, 8.11], [5.46, 5.15, 8.1], [3.66, 2.59, 8.13], [0.04, 8.32, 8.16], [3.65, 5.78, 8.14], [5.44, 3.2, 8.15], [3.65, 0.69, 8.14], [2.73, 5.14, 9.75], [0.92, 2.58, 9.75], [2.74, 0.01, 9.75], [0.92, 7.72, 9.75], [2.78, 3.17, 9.73], [0.9, 0.63, 9.72], [2.71, 8.34, 9.73], [0.91, 5.81, 9.72], [5.48, 10.27, 11.31], [3.65, 7.72, 11.31], [0.01, 5.16, 11.31], [3.65, 2.59, 11.31], [0.04, 8.31, 11.31], [3.65, 5.77, 11.31], [5.44, 3.21, 11.31], [3.66, 0.69, 11.31], [2.74, 5.14, 12.89], [0.91, 2.58, 12.89], [2.75, 0.02, 12.89], [0.92, 7.72, 12.89], [2.78, 3.17, 12.89], [0.91, 0.64, 12.89], [2.7, 8.34, 12.89], [0.92, 5.83, 12.89], [5.48, 10.27, 14.47], [3.65, 7.72, 14.47], [0.01, 5.16, 14.47], [3.65, 2.59, 14.47], [0.04, 8.31, 14.47], [3.65, 5.77, 14.47], [5.44, 3.21, 14.47], [3.66, 0.69, 14.47], [2.74, 5.14, 16.05], [0.91, 2.58, 16.05], [2.75, 0.02, 16.05], [0.92, 7.72, 16.05], [2.78, 3.17, 16.05], [0.91, 0.64, 16.05], [2.7, 8.34, 16.05], [0.92, 5.83, 16.05], [5.48, 10.27, 17.63], [3.65, 7.72, 17.63], [0.01, 5.16, 17.63], [3.65, 2.59, 17.63], [0.04, 8.31, 17.63], [3.65, 5.77, 17.63], [5.44, 3.21, 17.63], [3.66, 0.69, 17.63], [2.78, 5.15, 19.23], [1.01, 2.6, 19.18], [2.82, 0.02, 19.22], [0.91, 7.73, 19.22], [2.86, 3.19, 19.22], [1.0, 0.65, 19.13], [2.69, 8.35, 19.2], [0.96, 5.84, 19.19], [5.31, 10.27, 20.77], [3.63, 7.72, 20.78], [0.09, 5.17, 20.76], [3.86, 2.6, 20.74], [0.02, 8.32, 20.81], [3.72, 5.78, 20.81], [0.17, 3.23, 20.8], [3.85, 0.7, 20.73], [2.87, 5.1, 22.42], [1.28, 2.63, 22.34], [3.04, 0.11, 22.39], [0.91, 7.72, 22.41], [3.13, 3.17, 22.35], [1.25, 0.72, 22.13], [2.67, 8.33, 22.35], [1.05, 5.83, 22.3], [5.09, 10.22, 23.82], [3.66, 7.64, 23.91], [0.19, 5.06, 23.78], [4.21, 2.54, 23.85], [5.47, 8.32, 24.0], [3.75, 5.74, 24.0], [0.54, 3.18, 24.04], [4.1, 0.71, 23.95], [2.54, 15.3, 6.78], [1.08, 12.72, 6.79], [2.56, 10.17, 6.78], [1.09, 17.89, 6.81], [2.76, 13.49, 6.63], [0.88, 10.92, 6.53], [2.71, 18.64, 6.58], [0.9, 16.13, 6.57], [5.45, 0.0, 8.1], [3.67, 17.99, 8.11], [5.46, 15.43, 8.1], [3.67, 12.86, 8.13], [0.04, 18.6, 8.16], [3.65, 16.06, 8.14], [5.44, 13.48, 8.15], [3.65, 10.96, 8.14], [2.73, 15.41, 9.75], [0.92, 12.86, 9.75], [2.74, 10.29, 9.75], [0.92, 17.99, 9.75], [2.78, 13.45, 9.73], [0.9, 10.91, 9.72], [2.71, 18.61, 9.73], [0.91, 16.09, 9.72], [5.48, 20.55, 11.31], [3.65, 17.99, 11.31], [0.01, 15.43, 11.31], [3.65, 12.86, 11.31], [0.04, 18.59, 11.31], [3.65, 16.05, 11.31], [5.44, 13.48, 11.31], [3.66, 10.96, 11.31], [2.74, 15.41, 12.89], [0.92, 12.86, 12.89], [2.75, 10.29, 12.89], [0.92, 18.0, 12.89], [2.78, 13.45, 12.89], [0.91, 10.91, 12.89], [2.7, 18.62, 12.89], [0.92, 16.1, 12.89], [5.48, 20.55, 14.47], [3.65, 17.99, 14.47], [0.01, 15.43, 14.47], [3.65, 12.86, 14.47], [0.04, 18.59, 14.47], [3.65, 16.05, 14.47], [5.44, 13.48, 14.47], [3.66, 10.96, 14.47], [2.74, 15.41, 16.05], [0.92, 12.86, 16.05], [2.75, 10.29, 16.05], [0.92, 18.0, 16.05], [2.78, 13.45, 16.05], [0.91, 10.91, 16.05], [2.7, 18.62, 16.05], [0.92, 16.1, 16.05], [5.48, 20.55, 17.63], [3.65, 17.99, 17.63], [0.01, 15.43, 17.63], [3.65, 12.86, 17.63], [0.04, 18.59, 17.63], [3.65, 16.05, 17.63], [5.44, 13.48, 17.63], [3.66, 10.96, 17.63], [2.71, 15.4, 19.2], [0.83, 12.86, 19.25], [2.68, 10.3, 19.2], [0.92, 17.99, 19.2], [2.7, 13.44, 19.21], [0.84, 10.91, 19.24], [2.7, 18.62, 19.19], [0.89, 16.09, 19.23], [0.16, 0.01, 20.7], [3.67, 17.99, 20.72], [5.41, 15.41, 20.79], [3.45, 12.84, 20.83], [0.05, 18.59, 20.78], [3.59, 16.05, 20.81], [5.25, 13.48, 20.82], [3.48, 10.95, 20.85], [2.62, 15.36, 22.35], [0.54, 12.88, 22.49], [2.47, 10.26, 22.4], [0.94, 17.95, 22.31], [2.44, 13.43, 22.36], [0.63, 10.93, 22.4], [2.66, 18.72, 22.2], [0.85, 16.09, 22.36], [0.37, 0.11, 23.63], [3.56, 18.17, 23.7], [0.01, 15.43, 24.02], [3.01, 12.86, 24.08], [5.46, 18.72, 23.77], [3.69, 16.19, 23.79], [4.81, 13.49, 24.06], [3.11, 10.96, 24.03], [2.32, 18.86, 38.27], [2.88, 20.5, 37.34], [1.15, 19.78, 36.52], [3.87, 19.79, 35.87], [3.53, 17.98, 35.07], [1.8, 0.77, 34.24], [2.49, 18.75, 33.62], [2.85, 20.54, 32.79], [1.17, 19.77, 31.97], [3.91, 19.76, 31.36], [3.54, 17.97, 30.51], [1.73, 0.79, 29.69], [2.47, 18.76, 29.06], [2.72, 0.03, 28.22], [1.0, 19.83, 27.46], [3.68, 19.76, 26.78], [3.48, 17.94, 26.04], [1.5, 0.73, 25.1], [4.37, 0.88, 38.27], [4.93, 2.52, 37.34], [3.2, 1.8, 36.52], [0.45, 1.81, 35.87], [0.11, 20.55, 35.07], [3.85, 3.34, 34.24], [4.54, 0.77, 33.62], [4.91, 2.56, 32.79], [3.22, 1.79, 31.97], [0.48, 1.78, 31.36], [0.08, 0.0, 30.51], [3.79, 3.34, 29.72], [4.44, 0.77, 29.04], [4.74, 2.6, 28.23], [2.96, 1.86, 27.38], [0.16, 1.88, 26.7], [5.32, 0.02, 26.04], [3.55, 3.35, 25.21], [0.95, 3.45, 38.27], [1.51, 5.09, 37.34], [5.25, 4.37, 36.52], [2.5, 4.38, 35.87], [2.16, 2.57, 35.07], [0.43, 5.9, 34.24], [1.12, 3.34, 33.62], [1.48, 5.13, 32.79], [5.28, 4.36, 31.97], [2.54, 4.35, 31.36], [2.12, 2.58, 30.52], [0.41, 5.9, 29.73], [1.02, 3.34, 29.06], [1.39, 5.16, 28.24], [5.05, 4.44, 27.53], [2.29, 4.44, 26.71], [1.8, 2.62, 25.86], [0.5, 5.82, 25.41], [3.0, 6.02, 38.27], [3.57, 7.66, 37.34], [1.83, 6.94, 36.52], [4.56, 6.95, 35.87], [4.22, 5.13, 35.07], [2.48, 8.47, 34.24], [3.17, 5.91, 33.62], [3.54, 7.7, 32.79], [1.85, 6.92, 31.97], [4.59, 6.92, 31.36], [4.2, 5.14, 30.53], [2.52, 8.45, 29.74], [3.14, 5.89, 29.05], [3.53, 7.71, 28.25], [1.78, 7.0, 27.48], [4.51, 7.03, 26.71], [4.08, 5.17, 25.97], [2.62, 8.42, 25.21], [5.05, 8.58, 38.27], [0.14, 10.23, 37.34], [3.88, 9.5, 36.52], [1.14, 9.52, 35.87], [0.79, 7.7, 35.07], [4.54, 11.04, 34.24], [5.22, 8.47, 33.62], [0.12, 10.27, 32.79], [3.91, 9.49, 31.97], [1.17, 9.49, 31.36], [0.8, 7.7, 30.53], [4.62, 11.01, 29.73], [5.27, 8.44, 29.06], [0.22, 10.26, 28.26], [3.91, 9.54, 27.55], [1.29, 9.55, 26.73], [0.83, 7.76, 25.91], [5.05, 10.85, 25.53], [1.63, 11.15, 38.27], [2.2, 12.8, 37.34], [0.46, 12.07, 36.52], [3.19, 12.09, 35.87], [2.85, 10.27, 35.07], [1.12, 13.61, 34.24], [1.8, 11.04, 33.62], [2.17, 12.84, 32.79], [0.49, 12.06, 31.97], [3.22, 12.06, 31.36], [2.88, 10.26, 30.53], [1.21, 13.57, 29.72], [1.91, 11.01, 29.06], [2.31, 12.82, 28.25], [0.6, 12.09, 27.53], [3.42, 12.13, 26.7], [3.1, 10.27, 25.95], [1.64, 13.46, 25.18], [3.68, 13.72, 38.27], [4.25, 15.37, 37.34], [2.51, 14.64, 36.52], [5.24, 14.66, 35.87], [4.9, 12.84, 35.07], [3.17, 16.18, 34.24], [3.86, 13.61, 33.62], [4.22, 15.41, 32.79], [2.54, 14.63, 31.97], [5.27, 14.63, 31.36], [4.95, 12.82, 30.53], [3.24, 16.14, 29.71], [3.98, 13.56, 29.06], [4.32, 15.35, 28.25], [2.63, 14.64, 27.51], [5.38, 14.61, 26.73], [5.26, 12.8, 25.92], [3.28, 16.08, 25.21], [0.26, 16.29, 38.27], [0.83, 17.94, 37.34], [4.57, 17.21, 36.52], [1.82, 17.22, 35.87], [1.48, 15.41, 35.07], [5.22, 18.75, 34.24], [0.43, 16.18, 33.62], [0.8, 17.98, 32.79], [4.59, 17.2, 31.97], [1.85, 17.2, 31.36], [1.52, 15.39, 30.52], [5.22, 18.73, 29.7], [0.52, 16.14, 29.06], [0.79, 17.96, 28.24], [4.59, 17.17, 27.54], [1.76, 17.22, 26.72], [1.53, 15.38, 25.91], [5.37, 18.64, 25.28]], "relaxed_positions_A": [[2.54, 5.03, 6.78], [1.08, 2.45, 6.79], [2.56, 20.45, 6.78], [1.09, 7.61, 6.81], [2.76, 3.22, 6.63], [0.88, 0.65, 6.53], [2.71, 8.36, 6.58], [0.9, 5.85, 6.57], [5.45, 10.28, 8.1], [3.67, 7.72, 8.11], [5.46, 5.15, 8.1], [3.66, 2.59, 8.13], [0.04, 8.32, 8.16], [3.65, 5.78, 8.14], [5.44, 3.2, 8.15], [3.65, 0.69, 8.14], [2.73, 5.14, 9.75], [0.92, 2.58, 9.75], [2.74, 0.01, 9.75], [0.92, 7.72, 9.75], [2.78, 3.17, 9.73], [0.9, 0.63, 9.72], [2.71, 8.34, 9.73], [0.91, 5.81, 9.72], [5.48, 10.27, 11.31], [3.65, 7.72, 11.31], [0.01, 5.16, 11.31], [3.65, 2.59, 11.31], [0.04, 8.31, 11.31], [3.65, 5.77, 11.31], [5.44, 3.21, 11.31], [3.66, 0.69, 11.31], [2.74, 5.14, 12.89], [0.91, 2.58, 12.89], [2.75, 0.02, 12.89], [0.92, 7.72, 12.89], [2.78, 3.17, 12.89], [0.91, 0.64, 12.89], [2.7, 8.34, 12.89], [0.92, 5.83, 12.89], [5.48, 10.27, 14.47], [3.65, 7.72, 14.47], [0.01, 5.16, 14.47], [3.65, 2.59, 14.47], [0.04, 8.31, 14.47], [3.65, 5.77, 14.47], [5.44, 3.21, 14.47], [3.66, 0.69, 14.47], [2.74, 5.14, 16.05], [0.91, 2.58, 16.05], [2.75, 0.02, 16.05], [0.92, 7.72, 16.05], [2.78, 3.17, 16.05], [0.91, 0.64, 16.05], [2.7, 8.34, 16.05], [0.92, 5.83, 16.05], [5.48, 10.27, 17.63], [3.65, 7.72, 17.63], [0.01, 5.16, 17.63], [3.65, 2.59, 17.63], [0.04, 8.31, 17.63], [3.65, 5.77, 17.63], [5.44, 3.21, 17.63], [3.66, 0.69, 17.63], [2.78, 5.15, 19.23], [1.0, 2.59, 19.18], [2.82, 0.03, 19.23], [0.91, 7.73, 19.22], [2.86, 3.19, 19.23], [1.0, 0.65, 19.13], [2.7, 8.35, 19.2], [0.96, 5.84, 19.19], [5.31, 10.27, 20.78], [3.63, 7.72, 20.79], [0.08, 5.17, 20.76], [3.86, 2.6, 20.75], [0.01, 8.32, 20.82], [3.72, 5.78, 20.81], [0.17, 3.23, 20.8], [3.85, 0.7, 20.74], [2.86, 5.1, 22.43], [1.27, 2.63, 22.34], [3.05, 0.1, 22.41], [0.9, 7.72, 22.42], [3.13, 3.17, 22.36], [1.26, 0.72, 22.13], [2.67, 8.33, 22.36], [1.05, 5.84, 22.31], [5.08, 10.22, 23.82], [3.65, 7.64, 23.92], [0.17, 5.07, 23.79], [4.2, 2.55, 23.86], [5.45, 8.34, 24.01], [3.75, 5.75, 24.0], [0.53, 3.2, 24.03], [4.12, 0.72, 23.95], [2.54, 15.3, 6.78], [1.08, 12.72, 6.79], [2.56, 10.17, 6.78], [1.09, 17.89, 6.81], [2.76, 13.49, 6.63], [0.88, 10.92, 6.53], [2.71, 18.64, 6.58], [0.9, 16.13, 6.57], [5.45, 0.0, 8.1], [3.67, 17.99, 8.11], [5.46, 15.43, 8.1], [3.67, 12.86, 8.13], [0.04, 18.6, 8.16], [3.65, 16.06, 8.14], [5.44, 13.48, 8.15], [3.65, 10.96, 8.14], [2.73, 15.41, 9.75], [0.92, 12.86, 9.75], [2.74, 10.29, 9.75], [0.92, 17.99, 9.75], [2.78, 13.45, 9.73], [0.9, 10.91, 9.72], [2.71, 18.61, 9.73], [0.91, 16.09, 9.72], [5.48, 20.55, 11.31], [3.65, 17.99, 11.31], [0.01, 15.43, 11.31], [3.65, 12.86, 11.31], [0.04, 18.59, 11.31], [3.65, 16.05, 11.31], [5.44, 13.48, 11.31], [3.66, 10.96, 11.31], [2.74, 15.41, 12.89], [0.92, 12.86, 12.89], [2.75, 10.29, 12.89], [0.92, 18.0, 12.89], [2.78, 13.45, 12.89], [0.91, 10.91, 12.89], [2.7, 18.62, 12.89], [0.92, 16.1, 12.89], [5.48, 20.55, 14.47], [3.65, 17.99, 14.47], [0.01, 15.43, 14.47], [3.65, 12.86, 14.47], [0.04, 18.59, 14.47], [3.65, 16.05, 14.47], [5.44, 13.48, 14.47], [3.66, 10.96, 14.47], [2.74, 15.41, 16.05], [0.92, 12.86, 16.05], [2.75, 10.29, 16.05], [0.92, 18.0, 16.05], [2.78, 13.45, 16.05], [0.91, 10.91, 16.05], [2.7, 18.62, 16.05], [0.92, 16.1, 16.05], [5.48, 20.55, 17.63], [3.65, 17.99, 17.63], [0.01, 15.43, 17.63], [3.65, 12.86, 17.63], [0.04, 18.59, 17.63], [3.65, 16.05, 17.63], [5.44, 13.48, 17.63], [3.66, 10.96, 17.63], [2.71, 15.4, 19.21], [0.82, 12.86, 19.26], [2.68, 10.3, 19.21], [0.92, 17.99, 19.2], [2.69, 13.44, 19.2], [0.83, 10.91, 19.24], [2.71, 18.62, 19.19], [0.89, 16.09, 19.22], [0.16, 0.0, 20.71], [3.67, 17.99, 20.73], [5.41, 15.41, 20.78], [3.45, 12.85, 20.83], [0.05, 18.59, 20.79], [3.59, 16.05, 20.81], [5.24, 13.47, 20.81], [3.48, 10.95, 20.85], [2.62, 15.36, 22.36], [0.53, 12.87, 22.49], [2.46, 10.27, 22.4], [0.96, 17.95, 22.34], [2.43, 13.44, 22.36], [0.63, 10.93, 22.4], [2.67, 18.71, 22.23], [0.85, 16.08, 22.35], [0.39, 0.11, 23.63], [3.6, 18.13, 23.71], [0.02, 15.41, 24.01], [3.01, 12.86, 24.07], [5.46, 18.73, 23.78], [3.7, 16.17, 23.8], [4.81, 13.48, 24.03], [3.11, 10.98, 24.02], [2.34, 18.85, 38.26], [2.9, 20.5, 37.33], [1.17, 19.77, 36.51], [3.89, 19.79, 35.86], [3.55, 17.97, 35.06], [1.82, 0.76, 34.23], [2.51, 18.74, 33.61], [2.87, 20.54, 32.78], [1.19, 19.76, 31.96], [3.93, 19.76, 31.35], [3.55, 17.97, 30.5], [1.75, 0.79, 29.68], [2.48, 18.76, 29.05], [2.73, 0.04, 28.23], [1.02, 19.83, 27.45], [3.69, 19.77, 26.78], [3.47, 17.95, 26.08], [1.5, 0.74, 25.11], [4.39, 0.87, 38.26], [4.95, 2.52, 37.33], [3.22, 1.79, 36.51], [0.47, 1.81, 35.86], [0.13, 20.54, 35.06], [3.87, 3.33, 34.23], [4.56, 0.76, 33.61], [4.92, 2.56, 32.78], [3.24, 1.78, 31.96], [0.5, 1.78, 31.35], [0.1, -0.01, 30.5], [3.81, 3.34, 29.71], [4.45, 0.78, 29.04], [4.77, 2.6, 28.23], [3.0, 1.87, 27.4], [0.19, 1.88, 26.72], [5.34, 0.02, 26.04], [3.57, 3.35, 25.24], [0.96, 3.44, 38.26], [1.53, 5.09, 37.33], [5.27, 4.36, 36.51], [2.52, 4.37, 35.86], [2.18, 2.56, 35.06], [0.45, 5.9, 34.23], [1.14, 3.33, 33.61], [1.5, 5.13, 32.78], [5.3, 4.35, 31.96], [2.56, 4.35, 31.35], [2.14, 2.57, 30.52], [0.42, 5.89, 29.73], [1.03, 3.33, 29.05], [1.4, 5.15, 28.24], [5.08, 4.44, 27.53], [2.31, 4.45, 26.72], [1.82, 2.64, 25.87], [0.52, 5.82, 25.41], [3.02, 6.01, 38.26], [3.59, 7.65, 37.33], [1.85, 6.93, 36.51], [4.58, 6.94, 35.86], [4.24, 5.13, 35.06], [2.5, 8.46, 34.23], [3.19, 5.9, 33.61], [3.56, 7.69, 32.78], [1.87, 6.92, 31.96], [4.61, 6.91, 31.35], [4.21, 5.13, 30.52], [2.52, 8.44, 29.73], [3.14, 5.88, 29.05], [3.54, 7.7, 28.25], [1.78, 7.0, 27.49], [4.53, 7.01, 26.73], [4.08, 5.18, 25.99], [2.62, 8.41, 25.24], [5.07, 8.58, 38.26], [0.16, 10.22, 37.33], [3.9, 9.5, 36.51], [1.15, 9.51, 35.86], [0.81, 7.69, 35.06], [4.56, 11.03, 34.23], [5.24, 8.47, 33.61], [0.13, 10.26, 32.78], [3.93, 9.48, 31.96], [1.19, 9.48, 31.35], [0.82, 7.69, 30.53], [4.62, 10.99, 29.73], [5.26, 8.44, 29.06], [0.22, 10.24, 28.25], [3.91, 9.52, 27.55], [1.27, 9.56, 26.73], [0.82, 7.75, 25.93], [5.06, 10.87, 25.52], [1.65, 11.15, 38.26], [2.22, 12.79, 37.33], [0.48, 12.07, 36.51], [3.21, 12.08, 35.86], [2.87, 10.26, 35.06], [1.14, 13.6, 34.23], [1.82, 11.03, 33.61], [2.19, 12.83, 32.78], [0.51, 12.05, 31.96], [3.24, 12.05, 31.35], [2.89, 10.25, 30.53], [1.2, 13.57, 29.7], [1.9, 11.0, 29.06], [2.31, 12.8, 28.24], [0.59, 12.07, 27.54], [3.42, 12.1, 26.73], [3.08, 10.27, 25.96], [1.64, 13.45, 25.21], [3.7, 13.71, 38.26], [4.27, 15.36, 37.33], [2.53, 14.63, 36.51], [5.26, 14.65, 35.86], [4.92, 12.83, 35.06], [3.19, 16.17, 34.23], [3.88, 13.6, 33.61], [4.24, 15.4, 32.78], [2.56, 14.62, 31.96], [5.29, 14.62, 31.35], [4.96, 12.81, 30.52], [3.24, 16.14, 29.68], [3.97, 13.56, 29.06], [4.34, 15.33, 28.24], [2.68, 14.61, 27.48], [5.39, 14.6, 26.74], [5.23, 12.8, 25.94], [3.3, 16.07, 25.23], [0.28, 16.28, 38.26], [0.85, 17.93, 37.33], [4.59, 17.2, 36.51], [1.84, 17.22, 35.86], [1.5, 15.4, 35.06], [5.24, 18.74, 34.23], [0.45, 16.17, 33.61], [0.82, 17.97, 32.78], [4.61, 17.19, 31.96], [1.87, 17.19, 31.35], [1.53, 15.39, 30.51], [5.23, 18.74, 29.68], [0.53, 16.15, 29.05], [0.8, 17.96, 28.23], [4.61, 17.15, 27.49], [1.76, 17.24, 26.7], [1.54, 15.38, 25.92], [5.38, 18.65, 25.29]], "largest_force_eV_per_A": 0.045}, "run_times": ["structure search with the learned potential PET-MAD and D3 (336 atoms): 904 s on 16 vCPUs (Intel Xeon).", "r²SCAN+rVV10 potentials and edges of a bulk crystal in our DFT code (8 atoms): 8 s on 16 vCPUs (Intel Xeon).", "HSE06 band edges of a bulk crystal in our DFT code (8 atoms): 14 s on 16 vCPUs (Intel Xeon).", "r²SCAN+rVV10 relaxation of a slab in our DFT code (336 atoms): 796 s on 60 vCPUs (AMD EPYC).", "r²SCAN+rVV10 single point of a slab in our DFT code (336 atoms): 404 s on 60 vCPUs (AMD EPYC).", "r²SCAN+rVV10 relaxation of a slab in our DFT code, 2 runs (144 to 192 atoms): 297 to 329 s each on 16 vCPUs (AMD EPYC).", "r²SCAN+rVV10 single point of a slab in our DFT code, 2 runs (144 to 192 atoms): 167 to 318 s each on 16 vCPUs (AMD EPYC, Intel Xeon)."]}